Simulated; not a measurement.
{"step": "CH2CHO* → CH2CO* + H*", "face": "Ru(0001)", "method": "r²SCAN+rVV10 single points in two plane-wave PAW programs, our DFT code and VASP 6.6.1 (at 600 eV, mostly on its GW or hard potentials, with real-space projectors and from a rough start in RPBE), on a saddle and the minima on its two sides, as rev-vdW-DF2 made them from a learned potential's path. They share the slab of 64 atoms, the k-mesh and the smearing. Both values are without spin, so that they can be compared. rev-vdW-DF2 found no moment at the saddle, though r²SCAN may have a lower, magnetic state. The minima needn't be the lowest states of the reactants and products, and a star marks what is adsorbed. This tests the programs, and says nothing of the functional's own error.", "bonded": {"before": "C to 1 Ru; C to 3 Ru; O to 1 Ru", "top": "C to 1 Ru; C to 3 Ru; H to 1 Ru; O to 1 Ru", "after": "C to 1 Ru; C to 3 Ru; H to 3 Ru; O to 1 Ru"}, "top_above_the_minimum_before_it_eV": {"our DFT code": 0.162, "VASP": 0.16, "difference": "0.002 eV, 1.2% of their mean size"}, "top_above_the_minimum_after_it_eV": {"our DFT code": 0.559, "VASP": 0.56, "difference": "0.001 eV, 0.2% of their mean size"}, "run_times": ["r²SCAN+rVV10 single point on a slab in our DFT code, with a search for lower electronic states, 3 runs (70 atoms): 145 to 194 s each on 16 vCPUs (AMD EPYC)."]}